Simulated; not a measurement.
{"formula": "K2LuIrO6", "space_group": "Fm-3m", "property": "orbital make-up of the electronic states", "method": {"name": "r²SCAN, with Löwdin's projections of the states", "program": "our DFT code", "known_error": "In our tests on 61 crystals, our DFT code and VASP agreed within 0.05 eV on a centre and 1 point on a share nine times in ten, but another choice of orbitals often changes a share by 10 to 60% of itself, and typically moves a centre by 0.1 eV, or by 0.3 for an early metal's d and 0.7 for a metal's p."}, "notes": ["Our DFT code projects the states on free atoms' orbitals, made orthogonal by Löwdin's method, and our own script averages over energy, so counts and shares are approximate.", "A shell's centre is the mean energy of the middle 80% of its filled states, over all its element's atoms, and its marks are the means around their 10% and 90% points. Its count includes its share of the bonds, so a formally empty shell has one too.", "What a shell has below the lowest energy that is counted, as in the 2s bands of N, O and F, is left out, so its count can be short.", "Energies are from the Fermi level, and states are counted down to −12 eV, or −17 for K 3p. A shell may have gaps between its marks, so its centre is a mean and needn't be a level. Weight in a distant band can pull a mark far out, and the centre too.", "Densities of states are of both spins, and are converged to about 5%, except beside narrow peaks and in dips. Those at the Fermi level are averaged over about 0.1 eV, so beside a steep edge they take in its tail.", "The empty d shell of K isn't projected on, though those of Ca, Sr and Ba are. So the other atoms' figures take in part of that weight, and can read up to about a fifth higher than they would beside one of those three.", "The rest of the states lies in shells that aren't named, such as most elements' outer s, or in no orbital, as between the atoms. Most metals' empty p shells aren't projected on, so their neighbours' counts and shares take in part of that weight.", "The d shell of Lu is wide enough to take in part of the neighbours' states, so its weight in the filled states and at the Fermi level can be too high.", "r²SCAN puts Lu's filled 4f levels too high, so their centre is too shallow.", "These states are calculated without spin–orbit coupling, which would split Ir 5d and Lu 4f.", "The remaining notes are on the crystal's structure and ground state.", "Without a U, r²SCAN can turn an insulating oxide or halide with moments into a metal.", "The magnetic orders were compared without spin–orbit coupling, which is strong on Ir, and can change which is lowest.", "r²SCAN can give a metal moments that are too large, or that the real one lacks, and can choose the wrong order."], "structure": {"cell": {"a": 8.145}, "sites": [["K", "8c", 0.25, 0.25, 0.25], ["Lu", "4a", 0, 0, 0], ["Ir", "4b", 0.5, 0.5, 0.5], ["O", "24e", 0.2675, 0, 0]], "relaxed_in": "r²SCAN", "starting_structure": "a guess, made by putting other elements into another crystal's structure, and relaxing or resizing it with learned potentials"}, "values": {"filled_shells": {"K 3p": {"electrons_per_atom": 5.9, "centre_eV": -12.01, "lower_mark_eV": -12.1, "upper_mark_eV": -11.9}, "Lu 5d": {"electrons_per_atom": 1.3, "centre_eV": -3.19, "lower_mark_eV": -6.6, "upper_mark_eV": -1.1}, "Lu 4f": {"electrons_per_atom": 14.0, "centre_eV": -2.56, "lower_mark_eV": -2.9, "upper_mark_eV": -1.9}, "Ir 5d": {"electrons_per_atom": 5.8, "centre_eV": -5.85, "lower_mark_eV": -6.9, "upper_mark_eV": -1.5}, "O 2p": {"electrons_per_atom": 4.9, "centre_eV": -2.82, "lower_mark_eV": -6.2, "upper_mark_eV": -0.9}}, "states_at_the_fermi_level_per_eV_per_atom": 0.47, "mean_states_per_eV_per_atom_in_ranges_from_the_fermi_level": {"−1.5 to 0 eV": 0.55, "−0.3 to 0 eV": 0.37, "0 to 0.3 eV": 0.34, "0 to 1.5 eV": 0.27}, "shares_at_the_fermi_level_percent": {"O 2p": 60, "Ir 5d": 34, "Lu 5d": 1, "Lu 4f": 1, "the rest": 3}, "states_at_the_fermi_level_per_eV_per_atom_of_its_element": {"Lu 5d": 0.068, "Lu 4f": 0.055, "Ir 5d": 1.6, "O 2p": 0.48}}, "ground_state": {"method": "r²SCAN", "program": "our DFT code", "energy_above_hull_meV_per_atom": 7, "magnetic_order": "antiferromagnetic"}, "notes_on_the_results": {"notes": ["Within 1.5 eV of the Fermi level the density of states, per eV and atom and averaged over about 0.1 eV, is highest (1.10) at the lower end of that range. Within 1.5 eV of the Fermi level it is lowest (0.000) at the upper end of that range."]}, "run_times": {"this_property": ["Our DFT code, r²SCAN single point with density of states (20 atoms, 7×7×7 k-mesh, 14×14×14 k-mesh for the density of states, spin-polarised): 60 s on 16 vCPUs (AMD EPYC)."]}}